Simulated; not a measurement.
{"property": "how strain changes a point defect's energies", "host": "4H-SiC", "formula": "SiC", "defect": "B on a site of C paired with B on a site of C", "symbol": "B_C–B_C", "method": "Plane-wave PAW DFT, in a supercell of 400 sites with one k-point at Γ, Gaussian smearing of 0.01 eV and no symmetry, at 0 K and without vibrations, dispersion or spin–orbit coupling. Each charge starts from its own lowest site, structure and spin, which a search of many sites, rebonded shapes and random moves had found in r²SCAN and HSE06, without strain and with an older build. HSE06 relaxed the atoms to 0.005 eV/Å without strain, and to 0.01 at each strain of the series. DD-r²SCAN and r²SCAN each moved the atoms again, without strain. Each method has its own lattice and elastic constants, and its cutoff's middle is 390 eV in HSE06, 450 eV in DD-r²SCAN and 450 eV in r²SCAN. DD-r²SCAN is a dielectric-dependent global hybrid on r²SCAN, whose 15.1% of exact exchange is the inverse of r²SCAN's optical permittivity. G₀W₀ gives only the slope of the host's gap, on r²SCAN's orbitals and lattice and among 6×6×2 k-points. Each relaxed cell was searched for lower electronic states, with an open shell's net spin held. A strained one starts from the unstrained structure and magnetic order, so another form may come lower under strain. Dipoles come from the stress less the perfect supercell's, averaged over the defect's own symmetry. Charged formation energies have Kumagai and Oba's correction, with r²SCAN's static permittivity and its slope in the strain. Their dipoles take the band edge's own slope, in place of the program's estimated offset.", "known_error": "Against measurements, and as a share of their mean size, HSE06 missed the volumes of 12 dopants in Si, Ge, GaAs and diamond by 20% on average, the pressure shifts of 16 levels in Si, Ge, GaAs and InP by 19%, and the traceless dipoles of 6 defects in Si and diamond by 26%, with every clear sign right. Most of those levels' shifts are largely the band's own. No other host was checked, and so no oxide or nitride.", "definitions": "Strain and stress are positive in tension. The conventional cell's a lies along x and its b in the plane of x and y, and tensors are listed as xx, yy, zz, yz, xz and xy. The elastic dipole is minus the formation energy's slope in the strain, with the atoms' chemical potentials fixed. The relaxation volume is that energy's slope in the pressure, where 1 Å³ is 6.24 meV/GPa. It's the crystal's change of volume at a fixed number of sites. An atom's listed neighbours are only its nearest, and may leave out bonds that are over about a tenth longer. A charged defect's values depend on where its electrons go, and have the Fermi level tied to the valence band's top unless they name the conduction band. Where a strain splits either edge, dipoles and slopes take its mean, while the series takes the highest valence state and the lowest conduction one. Under biaxial strain the crystal is a film on the named plane with a free face, and under uniaxial stress a bar along the named direction with free sides, both by linear elasticity. Slopes are for the printed orientation under each equivalent plane or direction. The series takes at each sign the one that lowers the energy most, as if the defect could turn. Each charge is oriented and turned by itself, so the difference of two charges' printed slopes needn't be a level's. The values hold only for the printed form and its copies under the host's symmetry. Any form on an unlike site or along an unlike bond (basal instead of along c, or the reverse) wasn't strained, though it can lie close in energy and have slopes of the other sign.", "notes": ["By the search it can also take the charge -2, at which it wasn't strained.", "At a biaxial strain of +2% in HSE06, the charge +1 may have changed its form, as its energy is 32 meV lower than the stresses account for."], "host_crystal": {"space_group": "P6_3mc", "a_b_c_Å": {"HSE06": [3.073, 3.073, 10.056], "DD-r²SCAN": [3.069, 3.069, 10.048], "r²SCAN": [3.078, 3.078, 10.077]}, "volume_per_atom_Å3": {"HSE06": 10.28, "DD-r²SCAN": 10.25, "r²SCAN": 10.33}, "bulk_modulus_GPa": {"HSE06": 233, "DD-r²SCAN": 235, "r²SCAN": 227}, "elastic_constants_in_HSE06_GPa": {"C11": 528, "C12": 115, "C13": 58, "C33": 577, "C44": 171, "C66": 207}, "band_gap_eV": {"HSE06": 3.15, "DD-r²SCAN": 3.51, "r²SCAN": 2.61}, "gap_under_pressure_meV_per_GPa": {"HSE06": 2.4, "DD-r²SCAN": 3.0, "r²SCAN": 2.2, "G₀W₀": 4.4}, "dipole_to_add_per_unit_charge_for_the_conduction_band_in_HSE06_eV": [-2.6, -2.6, 6.7, 0.0, 0.0, 0.0]}, "states": [{"charge": 1, "net_spin_μB": 1, "structure_in_HSE06": {"point_group_within_0.04_Å": "m", "in_words": "One B has 4 Si at 1.94 to 2.12 Å, and lies 0.20 Å from a site of C, which in the perfect crystal has 4 neighbours at a mean 1.88 Å. A second has the same distances.", "nearest_atoms_Å": ["B -1.36 0.00 0.00", "B 1.36 0.00 0.00", "Si -1.51 -0.06 -1.93", "Si 1.51 -0.06 -1.93", "Si -1.53 1.80 0.74", "Si 1.53 1.80 0.74", "Si 0.00 -1.16 0.85", "Si 3.06 -1.01 0.74", "Si -3.06 -1.01 0.74"]}, "Bader_charges_and_volumes_in_HSE06": "B -2.12 e and 15.9 Å³; B -2.12 e and 15.9 Å³; the perfect host's C -2.87 e and 16.3 Å³; the perfect host's Si +2.87 e and 4.3 Å³", "elastic_dipole_eV": {"HSE06": [-2.0, 16.7, 22.1, 0.0, 0.0, 0.0], "DD-r²SCAN": [-1.4, 17.0, 22.4, -0.1, 0.0, 0.0], "r²SCAN": [0.1, 16.6, 21.3, -0.1, 0.0, 0.0]}, "relaxation_volume_Å3": {"HSE06": 8.5, "DD-r²SCAN": 8.7, "r²SCAN": 9.0}, "relaxation_volume_with_the_Fermi_level_at_the_conduction_band_Å3": {"HSE06": 8.9, "DD-r²SCAN": 9.2, "r²SCAN": 9.3}, "slopes_of_the_formation_energy": {"meV_per_%_of_biaxial_strain": {"(0 0 1)": {"HSE06": -103, "DD-r²SCAN": -115, "r²SCAN": -129}}, "meV_per_%_of_strain_under_uniaxial_stress": {"[1 0 0]": {"HSE06": 73, "DD-r²SCAN": 64, "r²SCAN": 47}, "[1 1 0], [0 1 0]": {"HSE06": -97, "DD-r²SCAN": -101, "r²SCAN": -101}}}}, {"charge": 0, "net_spin_μB": 0, "structure_in_HSE06": {"point_group_within_0.1_Å": "m", "in_words": "One B has 4 Si at 1.93 to 2.08 Å, and lies 0.20 Å from a site of C, which in the perfect crystal has 4 neighbours at a mean 1.88 Å. A second has the same distances.", "nearest_atoms_Å": ["B 0.68 1.17 0.00", "B -0.68 -1.17 0.00", "Si 0.80 -2.20 0.71", "Si 2.30 0.41 0.71", "Si -0.81 -1.27 -1.93", "Si 0.70 1.34 -1.93", "Si -1.02 0.59 0.83", "Si -2.39 -2.11 0.71", "Si 0.63 3.12 0.71"]}, "Bader_charges_and_volumes_in_HSE06": "B -2.25 e and 16.1 Å³; B -2.25 e and 16.1 Å³", "elastic_dipole_eV": {"HSE06": [14.9, 0.4, 21.6, 0.3, -0.4, -12.6], "DD-r²SCAN": [15.4, 1.0, 22.0, 0.3, -0.5, -12.5], "r²SCAN": [15.0, 1.9, 21.1, 0.2, -0.3, -11.3]}, "relaxation_volume_Å3": {"HSE06": 8.5, "DD-r²SCAN": 8.8, "r²SCAN": 9.0}, "slopes_of_the_formation_energy": {"meV_per_%_of_biaxial_strain": {"(0 0 1)": {"HSE06": -110, "DD-r²SCAN": -124, "r²SCAN": -132}}, "meV_per_%_of_strain_under_uniaxial_stress": {"[1 0 0], [0 1 0]": {"HSE06": -131, "DD-r²SCAN": -136, "r²SCAN": -131}, "[1 1 0]": {"HSE06": 132, "DD-r²SCAN": 124, "r²SCAN": 104}}}}, {"charge": -1, "net_spin_μB": 1, "structure_in_HSE06": {"point_group_within_0.04_Å": "m", "in_words": "One B has 4 Si at 1.92 to 1.96 Å, and lies on a site of C, which in the perfect crystal has 4 neighbours at a mean 1.88 Å. A second has the same distances. The largest moments, in μB, are 0.17 on B, 0.17 on B and 0.13 on Si.", "nearest_atoms_Å": ["B 0.75 1.30 0.00", "B -0.75 -1.30 0.00", "Si 0.80 -2.22 0.66", "Si 2.32 0.42 0.66", "Si -0.78 -1.30 -1.92", "Si 0.74 1.33 -1.92", "Si -2.36 -2.18 0.67", "Si -0.89 0.51 0.72", "Si 0.71 3.14 0.67"]}, "Bader_charges_and_volumes_in_HSE06": "B -2.58 e and 16.7 Å³; B -2.58 e and 16.7 Å³", "elastic_dipole_eV": {"HSE06": [13.9, 7.3, 20.9, 0.1, -0.1, -5.7], "DD-r²SCAN": [14.2, 7.5, 21.3, 0.1, -0.2, -5.8], "r²SCAN": [13.5, 7.2, 20.6, 0.1, -0.1, -5.4]}, "relaxation_volume_Å3": {"HSE06": 9.7, "DD-r²SCAN": 9.8, "r²SCAN": 9.8}, "relaxation_volume_with_the_Fermi_level_at_the_conduction_band_Å3": {"HSE06": 9.3, "DD-r²SCAN": 9.3, "r²SCAN": 9.4}, "slopes_of_the_formation_energy": {"meV_per_%_of_biaxial_strain": {"(0 0 1)": {"HSE06": -170, "DD-r²SCAN": -178, "r²SCAN": -171}}, "meV_per_%_of_strain_under_uniaxial_stress": {"[1 0 0], [0 1 0]": {"HSE06": -107, "DD-r²SCAN": -111, "r²SCAN": -106}, "[1 1 0]": {"HSE06": 12, "DD-r²SCAN": 9, "r²SCAN": 7}}}}], "levels": [{"transition": "(+1/0)", "above_the_valence_band_eV": {"HSE06": 0.11, "DD-r²SCAN": 0.26, "r²SCAN": 0.02}, "growth_of_its_distance_from_the_valence_band_meV_per_GPa": {"HSE06": 0, "DD-r²SCAN": 0, "r²SCAN": 0}, "growth_of_its_distance_from_the_conduction_band_meV_per_GPa": {"HSE06": 2, "DD-r²SCAN": 3, "r²SCAN": 2}}, {"transition": "(0/-1)", "above_the_valence_band_eV": {"HSE06": 1.15, "DD-r²SCAN": 1.22, "r²SCAN": 0.79}, "growth_of_its_distance_from_the_valence_band_meV_per_GPa": {"HSE06": 7, "DD-r²SCAN": 7, "r²SCAN": 5}, "growth_of_its_distance_from_the_conduction_band_meV_per_GPa": {"HSE06": -5, "DD-r²SCAN": -4, "r²SCAN": -3}}], "agreement_of_the_methods": "Each of the defect's volumes and slopes has 3 methods. Of the 16 that aren't close to zero, they agree on every sign, and their range is a median 5% of the largest size. They agree on the order of the charges' volumes.", "series_in_HSE06": {"hydrostatic_pressure": {"volume_change_%": [-1.5, 0.0, 1.5], "pressure_GPa": [3.6, 0.0, -3.38], "band_gap_eV": [3.154, 3.146, 3.137], "charge_+1": {"change_in_formation_energy_meV": [184, 0, -185], "the_same_at_the_conduction_band_meV": [193, 0, -194], "mean_distance_from_B_to_its_4_nearest_Si_Å": [1.986, 1.996, 2.006]}, "charge_0": {"change_in_formation_energy_meV": [185, 0, -186], "mean_distance_from_B_to_its_4_nearest_Si_Å": [1.971, 1.981, 1.99]}, "charge_-1": {"change_in_formation_energy_meV": [211, 0, -210], "mean_distance_from_B_to_its_4_nearest_Si_Å": [1.927, 1.937, 1.948]}, "(+1/0)_above_the_valence_band_eV": [0.107, 0.107, 0.106], "(0/-1)_above_the_valence_band_eV": [1.178, 1.152, 1.128]}, "biaxial_strain_on_(0 0 1)": {"strain_%": [-2.0, -1.0, 0.0, 1.0, 2.0], "stress_GPa": [-13.71, -6.58, 0.0, 6.06, 11.62], "volume_change_per_unit_strain": 1.8, "band_gap_eV": [2.986, 3.073, 3.146, 3.145, 3.042], "rise_of_the_valence_top_beyond_its_mean_slope_meV": [14, 3, 0, 62, 158], "charge_+1": {"change_in_formation_energy_meV": [164, 94, 0, -56, -195], "the_same_at_the_conduction_band_meV": [4, 21, 0, -57, -299], "mean_distance_from_B_to_its_4_nearest_Si_Å": [1.977, 1.986, 1.996, 2.007, 2.014]}, "charge_0": {"change_in_formation_energy_meV": [176, 100, 0, -119, -254], "mean_distance_from_B_to_its_4_nearest_Si_Å": [1.962, 1.971, 1.981, 1.991, 2.002]}, "charge_-1": {"change_in_formation_energy_meV": [312, 163, 0, -235, -507], "mean_distance_from_B_to_its_4_nearest_Si_Å": [1.914, 1.926, 1.937, 1.949, 1.961]}, "(+1/0)_above_the_valence_band_eV": [0.118, 0.113, 0.107, 0.044, 0.048], "(0/-1)_above_the_valence_band_eV": [1.288, 1.216, 1.152, 1.037, 0.899]}, "uniaxial_stress_along_[1 0 0]_unless_another_is_named": {"strain_%": [-1.0, 0.0, 1.0], "stress_GPa": [-5.12, 0.0, 4.87], "volume_change_per_unit_strain": 0.71, "band_gap_eV": [3.04, 3.146, 3.068], "rise_of_the_valence_top_beyond_its_mean_slope_meV": [55, 0, 50], "charge_+1": {"direction": ["[1 0 0]", null, "[1 1 0]"], "change_in_formation_energy_meV": [-28, 0, -57], "the_same_at_the_conduction_band_meV": [-134, 0, -135], "mean_distance_from_B_to_its_4_nearest_Si_Å": [1.994, 1.996, 2.002]}, "charge_0": {"direction": ["[1 1 0]", null, "[1 0 0]"], "change_in_formation_energy_meV": [-145, 0, -133], "mean_distance_from_B_to_its_4_nearest_Si_Å": [1.979, 1.981, 1.986]}, "charge_-1": {"direction": ["[1 1 0]", null, "[1 0 0]"], "change_in_formation_energy_meV": [-72, 0, -158], "mean_distance_from_B_to_its_4_nearest_Si_Å": [1.933, 1.937, 1.942]}, "(+1/0)_above_the_valence_band_eV": [-0.01, 0.107, 0.03], "notes": ["At -1%, (+1/0) lies in the valence band, so the charge +1 isn't stable in the gap there, though the supercell holds it."], "(0/-1)_above_the_valence_band_eV": [1.225, 1.152, 1.128]}}, "run_times": ["HSE06 relaxation and search for lower states of the perfect supercell, in the DFT code (400 atoms): 36 s on one H200.", "HSE06 relaxation and search for lower states, in the DFT code, 4 runs (400 atoms): 33 to 58 s each on one H100.", "HSE06 relaxations and searches for lower states under strain of the perfect supercell, in the DFT code, 3 runs (400 atoms): 63 to 113 s each on one H200.", "HSE06 relaxations and searches for lower states under strain of the perfect supercell, in the DFT code (400 atoms): 61 s on one H100.", "HSE06 relaxations and searches for lower states under strain, in the DFT code, 3 runs (400 atoms): 181 to 270 s each on one H100.", "DD-r²SCAN relaxation and search for lower states of the perfect supercell, in the DFT code (400 atoms): 45 s on one H100.", "DD-r²SCAN relaxation and search for lower states, in the DFT code, 3 runs (400 atoms): 50 to 61 s each on one H100.", "r²SCAN relaxation and search for lower states of the perfect supercell, in the DFT code (400 atoms): 122 s on 16 vCPUs (AMD EPYC).", "r²SCAN relaxation and search for lower states, in the DFT code, 3 runs (400 atoms): 587 to 914 s each on 16 vCPUs (Intel Xeon)."]}